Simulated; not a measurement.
{"formula": "Bi7Nb3O18", "space_group": "P1", "property": "surface energy and band edges", "of": {"face": "(1 0 0)", "terminations": ["Bi, with O at 0.15 Å beneath it as cut", "2 O, with Bi at 0.26 Å beneath it as cut"]}, "method": {"name": "r²SCAN on a slab", "program": "dft"}, "notes": ["The slab's two sides differ, so its energy and stress are their means, and any pair of numbers is in the order of the terminations.", "The slab is bare and stoichiometric. A learned potential (PET-OMat) chose its cut.", "The values leave out spin–orbit coupling."], "caution": "Some of these results are doubtful; see the notes after them.", "structure": {"cell": {"a": 6.668, "b": 7.623, "c": 16.656, "alpha": 103.24, "beta": 94.14, "gamma": 89.88}, "sites": [["Bi", "1a", 0, 0, 0], ["Bi", "1a", 0.0015, 0.4763, 0.9748], ["Bi", "1a", 0.1232, 0.5371, 0.6171], ["Bi", "1a", 0.1406, 0.034, 0.585], ["Bi", "1a", 0.2925, 0.9032, 0.7952], ["Bi", "1a", 0.3558, 0.3866, 0.7932], ["Bi", "1a", 0.4653, 0.7543, 0.0148], ["Bi", "1a", 0.4717, 0.2506, 0.0156], ["Bi", "1a", 0.6207, 0.8027, 0.6151], ["Bi", "1a", 0.6341, 0.2884, 0.5858], ["Bi", "1a", 0.6558, 0.0942, 0.1995], ["Bi", "1a", 0.7116, 0.5876, 0.1878], ["Bi", "1a", 0.9094, 0.7052, 0.4107], ["Bi", "1a", 0.9807, 0.2176, 0.4032], ["Nb", "1a", 0.1827, 0.8373, 0.1869], ["Nb", "1a", 0.1871, 0.3336, 0.1899], ["Nb", "1a", 0.4289, 0.4612, 0.4153], ["Nb", "1a", 0.4283, 0.9552, 0.409], ["Nb", "1a", 0.828, 0.6408, 0.7931], ["Nb", "1a", 0.832, 0.1337, 0.7889], ["O", "1a", 0.1171, 0.5028, 0.4337], ["O", "1a", 0.1224, 0.9274, 0.4429], ["O", "1a", 0.1278, 0.5774, 0.7581], ["O", "1a", 0.1327, 0.1736, 0.7752], ["O", "1a", 0.1322, 0.5953, 0.1989], ["O", "1a", 0.1592, 0.312, 0.0578], ["O", "1a", 0.1628, 0.7367, 0.0595], ["O", "1a", 0.2405, 0.0745, 0.1568], ["O", "1a", 0.2865, 0.8257, 0.6622], ["O", "1a", 0.3016, 0.9282, 0.2965], ["O", "1a", 0.3054, 0.9779, 0.9635], ["O", "1a", 0.3088, 0.3613, 0.2959], ["O", "1a", 0.3125, 0.4678, 0.9316], ["O", "1a", 0.3326, 0.3179, 0.644], ["O", "1a", 0.3511, 0.217, 0.4355], ["O", "1a", 0.4593, 0.9723, 0.5348], ["O", "1a", 0.4656, 0.6941, 0.39], ["O", "1a", 0.4696, 0.562, 0.5333], ["O", "1a", 0.4891, 0.3628, 0.1545], ["O", "1a", 0.4911, 0.7858, 0.1557], ["O", "1a", 0.5519, 0.0939, 0.8005], ["O", "1a", 0.5569, 0.6995, 0.7945], ["O", "1a", 0.6403, 0.0342, 0.0708], ["O", "1a", 0.6926, 1.0045, 0.3986], ["O", "1a", 0.6964, 0.3936, 0.3994], ["O", "1a", 0.7347, 0.5231, 0.0625], ["O", "1a", 0.7759, 0.1363, 0.6702], ["O", "1a", 0.7879, 0.5348, 0.6638], ["O", "1a", 0.8018, 0.4079, 0.8187], ["O", "1a", 0.8816, 0.7772, 0.5374], ["O", "1a", 0.8963, 0.8797, 0.7609], ["O", "1a", 0.9068, 0.1592, 0.9102], ["O", "1a", 0.9094, 0.8968, 0.1963], ["O", "1a", 0.9101, 0.2941, 0.2004], ["O", "1a", 0.9254, 0.7499, 0.9043], ["O", "1a", 0.9693, 0.2602, 0.5312]], "relaxed_in": "r²SCAN", "starting_structure": "a guess, made by putting other elements into another crystal's structure, and relaxing or resizing it with learned potentials", "slab": {"atoms": 168, "thickness_A": 19.9, "surface_cell": {"a": 7.62, "b": 16.66, "gamma": 103.2}}}, "values": {"mean_surface_energy_J_per_m2": null, "ionisation_energy_eV": null, "electron_affinity_eV": null}, "ground_state": {"method": "r²SCAN", "program": "dft", "energy_above_hull_meV_per_atom": 1, "magnetic_order": "none"}, "notes_on_the_results": {"notes": ["As cut, the slab has an electric field inside, from a polar cut or from charge that passes between its sides, and it wasn't relaxed. Another termination of this face needn't have one. Such a field tilts a slab's levels, and makes its energy depend on its thickness. So its figures are unreliable, and none is given as a value.", "The cut breaks 10.5 Bi–O (2.18 to 2.68 Å) and 1.6 Nb–O (1.86 to 1.92 Å) bonds per nm², besides 5.7 Bi–O (2.72 to 2.97 Å) contacts, for the two new faces together.", "The remaining notes are on the crystal's structure and ground state.", "Without spin–orbit coupling, a wide gap in r²SCAN of an oxide of Bi is typically within about 10% of the measured edge of absorption."], "on_the_method": {"known_error": "None applies, since it gives no value."}}, "run_times": {"this_property": ["The learned potential PET-OMat, first guess at the structure, which DFT may not use (56 atoms): 18 s on 4 vCPUs (AMD EPYC).", "The learned potential PET-OMat, screening and relaxations of candidate slabs, 6 runs: from 4.0 min (at most 128 atoms, 1 face) to 20 min (at most 128 atoms, 9 faces) on 16 vCPUs (AMD EPYC), summing to 48 min.", "r²SCAN single point, 35 runs: from 36 s (56 atoms, 18 k-points) to 27 min (168 atoms, 36 k-points, cell with vacuum) on 16 vCPUs, summing to 4.8 h.", "r²SCAN relaxation in a fixed cell, 4 runs (3 k-points, cell with vacuum): from 76 s (112 atoms, 9 steps) to 3.4 min (168 atoms, 9 steps) on 16 vCPUs, summing to 9.6 min.", "r²SCAN single point with band energies, 4 runs: from 18 s (56 atoms, 9 k-points, bands at 1 k-point) to 13 min (168 atoms, 6 k-points, bands at 17 k-points, cell with vacuum) on 16 vCPUs, summing to 19 min.", "HSE06 single point with band energies (56 atoms, 12 k-points, bands at 2 k-points): 2.3 min on 32 vCPUs (Intel Xeon).", "HSE06 single point (112 atoms, 2 k-points, cell with vacuum): 4.9 min on 16 vCPUs (Intel Xeon).", "Together these used 100 vCPU-hours.", "These runs were for 10 cuts of its faces together."]}}